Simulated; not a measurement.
{"reaction": "MoO2Cl2 + NH3 → Mo(NH2O)(OH)Cl2", "what": "[3+2] addition in the gas: the H–NH2 bond of NH3 splits between two oxo ligands, which reduces the Mo.", "about": "One reaction of two uncharged molecules in the gas. The first is a precursor for atomic layer or chemical vapour deposition, a fragment of one or the product of its earlier exchanges, and the other a co-reactant, etchant, by-product or radical that it may meet. Such reactions run where doses overlap, and are only analogues of those on a surface. The reaction was listed by rule, so the same pair may react faster in another way, and its molecules may never have been made. Each is taken as a monomer, though some, such as BH3 and many of Al's, dimerise. Formulas show which atoms are joined, and no multiple bonds.", "method": {"program": "PySCF 2.15.1, in Gaussian basis sets with density fitting. Elements beyond Kr have scalar-relativistic core potentials, and lighter ones no relativity.", "search": "The learned potential OrbMol-v2 searched each molecule's shapes, conformers and spins. It sought the path from random guesses with the bonds half made, and by drawing the free molecules together, and followed each saddle down on both sides. Isomers of one complex are taken to interconvert freely.", "structures": "The lowest few forms of each molecule and the lowest path's saddles were relaxed in ωB97X-D3(BJ), in def2-TZVP with def2-SVP on C and H. So were that path's intermediates, and the reactants' complex and the deepest one where the potential binds them by over 34 kJ/mol, in one whole spin. That functional also gave the harmonic vibrations (by finite differences), the dipoles, the Mayer bond orders and the Hirshfeld charges, whose free atoms are spherical, spin-restricted Hartree–Fock ones.", "energies": "Single points on those structures in def2-TZVPD, with no counterpoise correction. ωB97M-V is the main method, and each molecule has the spin that is lowest in it. Open shells are unrestricted, and so is a singlet saddle, pair's complex or molecule with a partly filled d shell, where ωB97X-D3(BJ) finds that lower. Those states were tested for stability only in that functional, from which the others start. The d⁰ molecules of Cr, Ru and Os were tested too, unless a doubt says otherwise, but are taken as open shells only where all four functionals prefer that by 8 kJ/mol or more, since exact exchange favours it. Other singlet molecules are restricted and untested. r²SCAN has no exact exchange, and usually puts barriers too low. Spin–orbit coupling is left out, but for the levels of free O, OH and halogen atoms, which are from separate first-order PBE0 runs in our DFT code.", "CCSD(T)": "On restricted Hartree–Fock orbitals with a frozen core, in def2-TZVPP, plus MP2's change on going to def2-QZVPP. It isn't extrapolated to a complete basis. Transition metals' outer s and p shells, and the d shells of Ga to Br and In to I, are correlated in these valence bases with no counterpoise correction, which overbinds their saddles and complexes (by up to 26 kJ/mol, or 39%, in a few tests in MP2).", "thermal_terms": "Ideal gases at 1 bar, of rigid rotors with unscaled harmonic vibrations, each in one conformer. The entropy of modes under about 100 cm⁻¹ is damped by Grimme's formula. All the methods share these terms.", "rates": "Transition-state theory from the free reactants over each saddle, with Eckart's tunnelling. That is in series with their meeting, as hard spheres 5 Å across, and with the products' parting, by detailed balance with such a meeting (or for a single product, with its falling apart at kT/h). They're forward rates, in the limit of high pressure, with any complex in a steady state. An error of 10 kJ/mol changes one eightfold at 300 °C. The shared entropies' error can be tenfold too, and isn't in the spread."}, "known_errors": ["Against measurements on small molecules, ωB97M-V missed three of our five marks. Its reaction enthalpies are off by 7 kJ/mol on average (8%) in 27 cases with no transition metal, which passed, and by 20 (24%) in 14 with one, which missed. Its 16 rates of abstraction are off threefold on average, which passed. Its 12 other rates are off twentyfold, and their changes between like cases by 106%, which missed. The worst are its only two of transition metals: Ti(NMe2)4 with NH3 is ten million times too slow, for no known reason, and Fe(CO)4 with H2, which changes spin, 20,000 times too fast. Its 20 activation energies are off by 7 kJ/mol (42%), which missed. In that order CCSD(T), which lacks that Ti case, is off by 6%, 16%, elevenfold, eightfold and 21%. Four more cases have no calculated rate. Nearly all the rates are of silanes and germanes, and none is of Mo, W, Ru, Rh or Ir, nor of an exchange between centres, a silylation, an addition to an oxo or a transfer of O.", "DFT refines only the potential's lowest saddle for a stage, unless that fails. "], "molecules": {"MoO2Cl2": {"spin": "singlet", "charges_e": ["Mo +0.89"], "dipole_D": 1.02, "symmetry_number": 2}, "NH3": {"spin": "singlet", "reacting_bonds": ["H–N 1.01 Å, order 1.00"], "dipole_D": 1.7, "symmetry_number": 3}, "Mo(NH2O)(OH)Cl2": {"spin": "triplet", "other_spins_over_it_kJ_mol": {"singlet, as one determinant that mixes spins (⟨S²⟩ is 1.00 in ωB97M-V), so the pure spin's gap can be twice this": {"ωB97M-V": 35.3, "PW6B95-D3(BJ)": 32.3, "PBE0-D3(BJ)": 34.9, "r²SCAN-D4": 40.3}}, "reacting_bonds": ["H–O 0.97 Å, order 0.93", "N–O 1.41 Å, order 0.95"], "charges_e": ["Mo +0.68", "N -0.10"], "dipole_D": 5.14, "symmetry_number": 1}}, "the_parted_bond_in_the_product": "H–N 3.88 Å, order 0.00", "reaction_enthalpy_at_298_K_kJ_mol": {"ωB97M-V": 163.0, "PW6B95-D3(BJ)": 182.8, "PBE0-D3(BJ)": 174.3, "r²SCAN-D4": 221.9, "CCSD(T)": 225.2, "range": "62.2 kJ/mol, 32% of their mean size", "signs": "agree"}, "of_which_zero_point_kJ_mol": 11.4, "reaction_entropy_at_298_K_J_mol_K": -127.4, "ωB97M-V_reaction_free_energy_at_1_bar_kJ_mol": {"100 °C": 210.8, "200 °C": 223.9, "300 °C": 236.9, "400 °C": 249.7}, "doubts": ["A single product has to lose its energy in collisions, so at a reactor's low pressure the rate can be far lower, or the product may fall apart in another way.", "Some of these results are doubtful; see the notes after them."], "notes_on_the_results": {"doubts": ["The singlet saddle mixes spins (⟨S²⟩ is 0.93 in ωB97M-V, for 0), so one determinant describes it poorly, and nothing was projected out.", "On the potential the singlet saddle's descent towards the products stops in a strained form, about 54 kJ/mol over them. The way between the two wasn't sought, so the barrier may be higher.", "CCSD(T) is unsure for the triplet saddle, whose T1 diagnostic is 0.046.", "The rate is the singlet path's, which the products in their lowest spins can reach only by a change of spin. That crossing wasn't calculated, and can make it far slower, unless they can first form in that spin at little cost."]}, "run_times": ["search over shapes, conformers and spins, with the learned potential OrbMol-v2, 3 runs (4 to 9 atoms): 12 to 51 s each on 4 vCPUs (AMD EPYC).", "ωB97X-D3(BJ) relaxations and vibrations, and single points in four functionals, in PySCF (5 atoms): 182 s on 8 vCPUs (Intel Xeon).", "ωB97X-D3(BJ) relaxations and vibrations, and single points in four functionals, in PySCF (4 atoms): 16 s on 4 vCPUs (AMD EPYC).", "ωB97X-D3(BJ) relaxations and vibrations, and single points in four functionals, in PySCF (9 atoms): 1,303 s on 16 vCPUs (AMD EPYC).", "search for a reaction's path, with the learned potential OrbMol-v2, 4 runs (9 atoms): 144 to 222 s each on 16 vCPUs (AMD EPYC, Intel Xeon).", "ωB97X-D3(BJ) saddle search and vibrations, and single points in four functionals, in PySCF, 5 runs (9 atoms): 1,246 to 5,331 s each on 8 vCPUs (AMD EPYC, Intel Xeon).", "ωB97X-D3(BJ) relaxation of a complex, its vibrations, and single points in four functionals, in PySCF, 3 runs (9 atoms): 598 to 900 s each on 8 vCPUs (AMD EPYC, Intel Xeon).", "CCSD(T) in a triple-zeta basis, and MP2 in that and a quadruple-zeta one, in PySCF, 4 runs (9 atoms): 1,196 to 8,343 s each on 16 vCPUs (AMD EPYC).", "CCSD(T) in a triple-zeta basis, and MP2 in that and a quadruple-zeta one, in PySCF (5 atoms): 304 s on 8 vCPUs (AMD EPYC).", "CCSD(T) in a triple-zeta basis, and MP2 in that and a quadruple-zeta one, in PySCF (4 atoms): 8 s on 4 vCPUs (AMD EPYC)."]}